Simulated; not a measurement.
{"subject": "a clean grain boundary", "material": "ZrN (rock salt)", "boundary": "Σ13 (320)[001] symmetric tilt boundary", "method": "Plane-wave PAW DFT in our DFT code, at 0 K, without vibrations or spin–orbit coupling. The cell is a periodic bicrystal of 76 atoms, with two equivalent boundaries about 12 Å apart. r²SCAN relaxed its atoms (to 0.01 eV/Å, from a shaken start in place of the program's test for saddles) and its third vector, with the other two held at r²SCAN's bulk lattice. The boundary's energy is the bicrystal's excess over the perfect crystal, on the same k-points in the plane. The work of separation is the energy to part one boundary into two faces in the same repeat, so it has no plastic work and no larger reconstruction. The faces are as the cut leaves them, and may keep part of the boundary. r²SCAN relaxed the faces on a coarser mesh, and their energy is on the bicrystal's. The values in PBEsol and RPBE are single points on r²SCAN's structures, scaled evenly to each method's own bulk volume. The bicrystal's mesh has 90 k-points, a Gaussian smearing of 0.15 eV is extrapolated to none, and the smooth cutoff's middle is 510 eV in r²SCAN, 480 eV in PBEsol and 480 eV in RPBE. The search for lower electronic states was on for these energies.", "search": "Potentials only proposed the structures. 545 trials, many with annealing, varied the grains' slide and the boundary's number of atoms, in repeats of up to 2 coincidence cells, at the crystal's own composition. Most ran on the learned potential NEP89, and the learned potential PET-MAD ranked the best. The first two searches, which were independent, ended on the same energy. r²SCAN relaxed 5 candidates, and this is the lowest that ended soundly, or the simplest within 0.003 J/m² plus 0.7% of it. The cut is the weakest that the potential found among 60 flat and wavy ones.", "lab_check": "Our energies of conducting compounds' boundaries have no lab check, as we found no usable measurement.", "our_tests": "These are of samples from all our crystals. Of 62 boundaries searched again, about three times as long and from other seeds, 4 fell by 3 to 5% in energy and no other by over 1%. In 30, grains 1.7 times as thick changed the energy by 1.3% on average (at most 6.5%), and the excess volume by 0.03 Å (10% of its mean). Relaxing 13 again, with no symmetry and the program's own tolerances and test for saddles, left 12 within 0.5%, while one grain of the other transformed. On six, VASP's r²SCAN was within 3% of our DFT code's in the work of separation, and in the energy within 4%, or 0.003 J/m² for a twin of 0.02.", "doubts": ["Its work of separation is an upper bound, as a larger repeat or a further search may find a weaker cut."], "geometry": {"relation": "The upper grain is the lower one turned by 180° about the boundary's normal.", "disorientation_deg": 22.6, "lower_grain's_directions": {"x": "[001]", "y": "[2-30]"}, "r²SCAN_lattice_constants_A": [4.586, 4.586, 4.586], "in_series": ["symmetric tilt about [001], at 67.4° (the tilt angle, which is 0° on (100))"]}, "boundary_energy_J_m2": {"r²SCAN": 2.019, "PBEsol": 2.162, "RPBE": 1.817}, "work_of_separation_J_m2": {"r²SCAN": 2.34, "PBEsol": 2.47, "RPBE": 1.65}, "agreement": "The methods agree on the sign of the boundary's energy, and span 17% of r²SCAN's value. The methods agree on the sign of the work of separation, and span 35% of r²SCAN's value.", "r²SCAN_plain_faces": {"about": "r²SCAN relaxed the perfect crystal's slab, 14 Å thick or more and in its smallest repeat, at the flat cut on this plane that the potential found weakest. Where the grains' planes differ, it's the mean of their two slabs. They weren't rebuilt, and here lie well above the faces that the boundary's own cut leaves. The work to those faces is the work of that cleaving less the boundary's energy.", "work_of_cleaving_the_perfect_crystal_J_m2": 4.91, "work_of_separation_to_those_faces_J_m2": 2.89}, "r²SCAN_form": {"about": "A bond joins unlike atoms within 2.87 Å, so any between like atoms go uncounted. An atom is disturbed if its nearest shells, of twelve or more atoms, lie, as a root mean square, over a tenth of the shortest bond from their places in either grain. A hole's radius is the distance from its middle to the nearest nucleus. Counts are for one boundary.", "excess_volume_A3_per_A2": 0.4, "repeat_in_coincidence_cells": 1, "repeat's_area_A2": 37.9, "the_boundary's_plane_is": "no mirror or glide plane", "disturbed_atoms_per_nm2": 42.2, "net_bonds_missing_per_nm2": 7.9, "bonds_cut_in_separation_per_nm2": 18.5, "shortest_distances_A": {"bicrystal": {"N–N": 2.86, "N–Zr": 2.13, "Zr–Zr": 2.91}, "bulk": {"N–N": 3.24, "N–Zr": 2.29, "Zr–Zr": 3.24}}, "roomiest_hole's_radius_A": {"bicrystal": 2.28, "bulk": 1.99}}, "r²SCAN_sites": {"about": "The 12 most disturbed of the boundary's unlike sites, and then the bulk's.", "columns": ["element", "height_over_the_boundary_A", "in_each_repeat", "bonds", "shortest_bond_A", "mean_bond_A", "voronoi_volume_A3", "bader_charge_e"], "rows": [["Zr", -1.31, 1, 5, 2.15, 2.24, 13.2, 1.66], ["N", 1.56, 1, 5, 2.14, 2.21, 13.0, -1.84], ["Zr", 1.6, 1, 5, 2.14, 2.23, 13.1, 1.75], ["N", -1.29, 1, 5, 2.13, 2.22, 12.8, -1.84], ["Zr", 0.05, 1, 6, 2.29, 2.47, 15.4, 1.77], ["N", 0.01, 1, 5, 2.29, 2.35, 14.9, -1.95], ["N", 0.14, 1, 6, 2.21, 2.26, 11.6, -1.95], ["Zr", 0.14, 1, 6, 2.16, 2.25, 11.5, 2.08], ["Zr", -1.94, 1, 6, 2.13, 2.35, 12.9, 2.04], ["Zr", 2.58, 1, 5, 2.14, 2.25, 13.1, 2.0], ["N", 2.47, 1, 6, 2.14, 2.36, 13.2, -1.95], ["N", -2.16, 1, 6, 2.15, 2.33, 12.6, -1.95], ["Zr", "bulk", null, 6, 2.29, 2.29, 12.1, 1.98], ["N", "bulk", null, 6, 2.29, 2.29, 12.1, -1.98]]}, "r²SCAN_other_forms": [{"repeat_in_coincidence_cells": 2, "boundary_energy_J_m2": 2.194, "excess_volume_A3_per_A2": 0.52}, {"repeat_in_coincidence_cells": 2, "boundary_energy_J_m2": 2.257, "excess_volume_A3_per_A2": 0.66}], "r²SCAN_structure": {"about": "The relaxed bicrystal, in Cartesian Å. One boundary lies at z = 12.49, and the other at about 0.", "cell": [[4.586, 0.0, 0.0], [2.293, 8.267, 0.0], [0.0, 0.0, 24.977]], "atoms": ["N 1.15 0.09 0.01", "Zr 3.44 0.14 0.05", "N 3.44 5.18 0.14", "Zr 5.73 5.13 0.14", "N 1.15 3.51 1.56", "Zr 3.44 3.45 1.60", "Zr 3.44 6.71 1.76", "N 5.73 6.68 1.82", "N 3.44 1.50 2.47", "Zr 1.15 1.62 2.58", "N 3.44 4.88 3.25", "Zr 5.73 4.81 3.32", "Zr 5.73 7.98 3.74", "N 3.44 7.93 3.77", "N 1.15 2.83 4.46", "Zr 3.44 2.85 4.53", "Zr 3.44 6.08 5.12", "N 5.73 6.12 5.15", "N 3.44 0.93 5.75", "Zr 1.15 0.96 5.75", "Zr 5.73 4.14 6.34", "N 3.44 4.17 6.39", "N 3.44 7.37 7.05", "Zr 5.73 7.33 7.05", "N 1.15 2.20 7.62", "Zr 3.44 2.25 7.64", "Zr 3.44 5.46 8.25", "N 5.73 5.46 8.29", "N 3.44 0.34 9.01", "Zr 1.15 0.33 9.04", "Zr 1.15 3.54 9.43", "N 3.44 3.47 9.48", "N 3.44 6.83 10.33", "Zr 5.73 6.85 10.55", "Zr 3.44 1.70 10.90", "N 1.15 1.65 10.91", "Zr 3.44 4.85 11.18", "N 5.73 4.82 11.19", "N 5.73 8.17 12.50", "Zr 3.44 8.13 12.54", "N 3.44 3.09 12.63", "Zr 1.15 3.14 12.63", "N 5.73 4.76 14.05", "Zr 3.44 4.82 14.09", "Zr 3.44 1.56 14.25", "N 1.15 1.59 14.31", "N 3.44 6.77 14.96", "Zr 5.73 6.64 15.06", "N 3.44 3.39 15.74", "Zr 1.15 3.45 15.81", "Zr 1.15 0.29 16.23", "N 3.44 0.33 16.26", "N 5.73 5.43 16.95", "Zr 3.44 5.42 17.02", "Zr 3.44 2.19 17.61", "N 1.15 2.14 17.64", "N 3.44 7.33 18.24", "Zr 5.73 7.30 18.24", "Zr 1.15 4.13 18.83", "N 3.44 4.10 18.88", "N 3.44 0.89 19.54", "Zr 1.15 0.94 19.54", "N 5.73 6.07 20.11", "Zr 3.44 6.02 20.13", "Zr 3.44 2.81 20.74", "N 1.15 2.80 20.77", "N 3.44 7.93 21.49", "Zr 5.73 7.94 21.53", "Zr 5.73 4.72 21.91", "N 3.44 4.80 21.97", "N 3.44 1.44 22.82", "Zr 1.15 1.42 23.04", "Zr 3.44 6.57 23.39", "N 5.73 6.62 23.40", "Zr 3.44 3.41 23.67", "N 1.15 3.45 23.68"]}, "notes_on_the_results": {"doubts": ["In r²SCAN, PBEsol and RPBE the cleaved cell is spin-polarised."]}, "run_times": ["search for the boundary's low forms, on the learned potential NEP89 (in LAMMPS) and the learned potential PET-MAD, 2 runs: 272 to 279 s each on 16 vCPUs (AMD EPYC, Intel Xeon).", "r²SCAN relaxation of the bulk, in our DFT code (2 atoms): 17 s on 16 vCPUs (AMD EPYC).", "r²SCAN relaxation of one form of the boundary, with single points of it and of the perfect crystal, in our DFT code, 3 runs (76 atoms): 288 to 410 s each on 16 vCPUs (AMD EPYC, Intel Xeon).", "r²SCAN relaxation of one form of the boundary, with single points of it and of the perfect crystal, in our DFT code, 2 runs (148 to 156 atoms): 458 to 2,523 s each on 32 vCPUs (Intel Xeon).", "r²SCAN single points of the bicrystal and the perfect crystal, in our DFT code, 3 runs (76 to 156 atoms): 43 to 92 s each on one H100.", "search for the weakest cut, on the learned potential PET-MAD (76 atoms): 80 s on 16 vCPUs (AMD EPYC).", "r²SCAN relaxation and single point of the cleaved cell, in our DFT code, 2 runs (46 to 76 atoms): 56 to 150 s each on one H100.", "PBEsol relaxation of the bulk, in our DFT code (2 atoms): 16 s on 16 vCPUs (AMD EPYC).", "PBEsol single points of the bicrystal and the perfect crystal, in our DFT code (76 atoms): 30 s on one H100.", "PBEsol single point of the cleaved cell, in our DFT code (76 atoms): 27 s on one H100.", "RPBE relaxation of the bulk, in our DFT code (2 atoms): 15 s on 16 vCPUs (AMD EPYC).", "RPBE single points of the bicrystal and the perfect crystal, in our DFT code (76 atoms): 23 s on one H100.", "RPBE single point of the cleaved cell, in our DFT code (76 atoms): 43 s on one H100.", "search for the perfect crystal's weakest flat cut, on the learned potential PET-MAD (46 atoms): 23 s on 8 vCPUs (AMD EPYC)."]}